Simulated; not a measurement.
{"property": "migration barrier, by several methods", "host": "GaAs", "host_structure": "zinc-blende", "defect": "interstitial S", "charge": 0, "unpaired_electrons": 0, "definition": "The highest point of the lowest path that was found on which the guest can travel without end in at least one direction, counted from the defect's lowest form (a form is a relaxed local minimum), at a fixed charge and spin. As for diffusion in equilibrium, the path needn't pass through that form, though a guest that starts there has to get out of it first. The guest may take a host atom's site while that atom stays beside it (within 3.3 Å for the lowest form, unless the path has a lower one, and about 4.7 Å on the way, or 0.3 Å more in the larger cell). It leaves out the energy to form the defect, and any trapping at others. That path is r²SCAN's, for travel in all three dimensions. A rough first look in r²SCAN tried the charges +2, 0 and −2. This one was taken as the lowest of those over part of the gap. It needn't be the stable one at a given Fermi level.", "in_every_method": "The structures are r²SCAN's, in fixed supercells on the host's r²SCAN lattice, and the other methods' values are at those. A method shares the doubts of those that it builds on. There is no zero-point, thermal or spin–orbit term, and the two functionals have no added dispersion term. The values are for supercells with no spin polarisation, and a state with opposite moments on two parts of the defect can be lower.", "check_against_measurements": "The measured barriers were of guests and vacancies, mostly in silicon, all under 2.1 eV, and none of a halogen. RPA+ and CCSD(T) came no nearer than r²SCAN. The search can miss a lower form or path, which no later method would mend, and a measured barrier can include trapping or be along a harder direction.", "methods": [{"method": "r²SCAN", "program": "dft", "how": "Plane-wave PAW DFT, on the host's r²SCAN lattice, with the supercell fixed and all atoms free. Forms were relaxed from many starts and joined by climbing-image elastic bands, in r²SCAN at 420 eV, in 64 sites with 2×2×2 k-points. The search then went on from its low forms and hops in 216 sites with one mean-value k-point. In all it took 57 relaxations and 30 bands in r²SCAN. r²SCAN's barrier is from single points on the deciding structures, at 520 eV with 2×2×2 k-points. Those runs were made earlier, and aren't among the times below.", "known_error": "It missed 20 measured barriers in covalent semiconductors by 0.11 eV on average (at worst 0.75 too low).", "barrier_eV": 0.79}, {"method": "HSE06", "program": "dft", "how": "r²SCAN's value, plus the change from r²SCAN to HSE06 in self-consistent single points, in 64 sites at 520 eV with 2×2×2 k-points.", "known_error": "It missed 20 measured barriers in covalent semiconductors by 0.14 eV on average (at worst 0.76 too low).", "barrier_eV": 0.87}, {"method": "RPA+ on r²SCAN's orbitals", "program": "dft", "how": "r²SCAN's value, plus the change from r²SCAN to exact exchange with random-phase correlation and a local short-range correction, evaluated once on r²SCAN's orbitals. That is for the whole cell of 64 sites at 500 eV, without the cores' correlation, at the one k-point (½, ½, 0).", "known_error": "It missed 19 measured barriers in covalent semiconductors by 0.11 eV on average (at worst 0.78 too low). Another k-point moved its change by up to 0.24 eV in a test with a small gap, and by 0.03 or less in four others.", "barrier_eV": 0.85, "each_run_with_its_scf": ["36.4 minutes on 32 vCPUs, with 25 GiB", "35.4 minutes on 32 vCPUs, with 25 GiB"]}, {"method": "RPA+ on HSE06's orbitals", "program": "dft", "how": "HSE06's value, plus the change from HSE06 to exact exchange with random-phase correlation and a local short-range correction, evaluated once on HSE06's orbitals. That is for the whole cell of 64 sites at 500 eV, without the cores' correlation, at the one k-point (½, ½, 0).", "known_error": "It missed 20 measured barriers in covalent semiconductors by 0.11 eV on average (at worst 0.77 too low). Other k-points moved its change by up to 0.05 eV in five hops in Si and Ge.", "barrier_eV": 0.85, "each_run_with_its_scf": ["39.7 minutes on 32 vCPUs, with 32 GiB", "37.6 minutes on 32 vCPUs, with 32 GiB"]}, {"method": "CCSD(T) embedded in RPA+", "program": "dft", "how": "The value in RPA+ on HSE06's orbitals, plus the change when coupled cluster with singles, doubles and perturbative triples replaces it for 70 electrons on and around 1 S, 1 Ga and 3 As, in the same cell and at the same k-point. It keeps about 8 to 11 virtual natural orbitals for each occupied one, with an MP2 correction for more. The rest of the crystal stays in RPA+.", "known_error": "It missed 20 measured barriers in covalent semiconductors by 0.11 eV on average (at worst 0.73 too low). A larger region or more virtual orbitals moved it by up to 0.03 eV in five simple closed-shell hops.", "doubts": ["Some of these results are doubtful; see the notes after them."], "barrier_eV": 0.84, "each_run_with_its_scf_and_rpa": ["108.3 minutes on 32 vCPUs, with 43 GiB", "123.8 minutes on 32 vCPUs, with 43 GiB"], "notes_on_the_results": {"doubts": ["The region's orbitals weren't clearly set apart from the rest in both structures, so the two regions may not be alike."]}}], "warnings_in_those_runs": {"correlation_precision": "With these settings, the correlated method runs partly below double precision."}, "structures": {"about": "r²SCAN's places in the smaller cell, in Å, of the atoms near the change, at the minimum and then at the saddle, where like atoms are paired by nearness. The saddle needn't lie beside the minimum, so the arrows needn't show a single hop, and an atom's periodic image may be nearer to the guest than the place that is shown. A star marks CCSD(T)'s region.", "unit_cell_ang": [[5.667, 0.0, 0.0], [0.0, 5.667, 0.0], [0.0, 0.0, 5.667]], "supercell_ang": [[0.0, -11.334, 0.0], [-11.334, 0.0, 0.0], [0.0, 0.0, -11.334]], "atoms": ["S* 0.00 0.00 0.00 → 0.35 -0.11 -0.33", "Ga* 0.68 -1.96 -0.66 → 0.35 -2.24 -0.33", "As* -1.54 0.18 1.56 → -1.37 -0.02 1.39", "As* -1.07 -3.15 -1.80 → -1.16 -3.23 -1.83", "As* 1.82 -3.14 1.09 → 1.85 -3.23 1.18", "As 2.00 -0.31 -1.98 → 2.07 -0.02 -2.05", "Ga -2.67 1.35 -0.28 → -2.57 1.25 -0.27", "Ga 0.30 1.34 2.69 → 0.29 1.25 2.59", "Ga 0.38 1.14 -3.14 → 0.41 1.25 -3.25", "Ga 3.16 1.14 -0.36 → 3.27 1.25 -0.39", "As -1.08 2.57 -1.73 → -1.07 2.56 -1.74", "As 1.75 2.57 1.10 → 1.76 2.56 1.09"]}, "run_times": ["r²SCAN single point, in the DFT code, 2 runs (65 atoms): 39 to 47 s each on 16 vCPUs (AMD EPYC).", "HSE06 single point, in the DFT code, 2 runs (65 atoms): 274 to 336 s each on 16 vCPUs (AMD EPYC, Intel Xeon).", "RPA+ single point on r²SCAN's orbitals, in the DFT code, 2 runs (65 atoms): 2,123 to 2,188 s each on 32 vCPUs (AMD EPYC).", "RPA+ single point on HSE06's orbitals, in the DFT code, 2 runs (65 atoms): 2,255 to 2,384 s each on 32 vCPUs (AMD EPYC).", "CCSD(T) within RPA+ single point on HSE06's orbitals, in the DFT code, 2 runs (65 atoms): 6,503 to 7,429 s each on 32 vCPUs (AMD EPYC).", "CCSD(T) within RPA+ single point on HSE06's orbitals, in the DFT code, with no result (65 atoms): 4,010 s on 32 vCPUs (AMD EPYC).", "CCSD(T) within RPA+ single point on HSE06's orbitals, in the DFT code (65 atoms): 7,134 s on 60 vCPUs (Intel Xeon)."]}